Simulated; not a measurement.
{"material": "P6₃/mcm Ti₅Si₃(10-10) on F-43m BN(110)", "family": "metals on semiconductors and insulators", "design": {"substrate": "BN F-43m", "film": "Ti5Si3", "fit": 1}, "method": "One abrupt interface between two stoichiometric slabs in vacuum, at 0 K, with the film strained to the substrate. Indices are on the axes of each space group's standard setting. Each crystal was relaxed beforehand in r²SCAN+rVV10 in VASP. The learned potential PET-MAD ranked its faces and endings, and with D3 chose the arrangement, and but for magnetic metals and some other magnets set the film's thinning and inner displacements and each slab's far face, which DFT holds as they are. r²SCAN+rVV10 in our DFT code (PAW, 480 eV, dipole correction) relaxed up to 6 Å on each side of the interface, and the same atoms of each slab alone, for up to three pairs of endings. The values are those of the pair with the highest work of separation less the cost of its two cuts, which is the potential's less what the bare slabs gain in DFT. Band edges are those of the unstrained bulk crystals in HSE06, plus any spin–orbit shift from r²SCAN in VASP, lined up by the atoms' potentials in each slab's middle, and followed to the interface along any field there.", "check_against_measurements": {"summary": "The barriers were compared with published measurements on 249 pairs, whatever face was measured and with a pair's two barriers related by its measured gap, and were 0.45 eV off for electrons and 0.53 for holes (root mean square), with the largest misses on wide gaps. Their differences between two substrates under one metal beat predicting none, though for electrons only narrowly without the gaps of over 5 eV, but those between two metals on one substrate didn't: they were 0.44 eV off against 0.38, though 70% of those measured at 0.2 eV or more had the right sign. The works were compared with those of 62 pairs, mostly from liquid drops on ceramics or glass and then raised by 28% (the median by which the solid metals' calculated surface energies exceed their liquids' measured surface tensions), and were 0.76 J/m² too high on average, most of all on nitrides, SiC and diamond, and their differences were worse than predicting none (1.04 against 0.54 J/m²). The dipole is unchecked. Where two metals' barriers were calculated to differ by 0.65 eV or more, the measured difference was typically a third of that, so a ranking of metals is the calculation's, and may not hold in real contacts. The 25 electron barriers that were calculated at 0.6 eV or less, with 1.5 eV or more for holes, were 0.5 eV too low on average. About a fifth of the library was added after this comparison: most of its magnets, ordered alloys and semimetals, every crystal of over 24 atoms, and those with Pr, Nd or a noble gas. Eleven electron barriers with those metals, seven of them Cr's, were then 0.77 eV off, or 0.43 without Cr on BN, which was 2.2 eV too low. Three more were stopped unfinished.", "properties": {"electron barrier": {"bar": "missed, with an error in a change of substrate of 0.63 eV, against a bar of 0.40 and 1.31 for predicting no change", "least_change_taken_as_resolved": "0.65 eV"}, "hole barrier": {"bar": "missed, with an error in a change of substrate of 0.80 eV, against a bar of 0.40 and 1.71 for predicting no change", "least_change_taken_as_resolved": "0.8 eV"}}, "failed": {"a barrier's change between two metals on one substrate": "an error of 0.44 eV, against a bar of 0.40 and 0.38 for predicting no change", "work of separation": "an error in a change of 1.04 J/m², against a bar of 0.45 and 0.54 for predicting no change"}}, "known_limit": "Against measurements of liquid metals on crystals with a gap, this method's works of separation did worse than predicting no change. They are those of ideal, clean faces, and can be many times the measured ones, above all on diamond, SiC and nitrides. Our DFT code often warns that a k-mesh, which is shifted off Γ, lacks the crystal's symmetry. For 107 bulk crystals with that warning, the HSE06 gaps were within 0.1 eV of VASP's. Its effect on the slabs is untested.", "warnings": ["Nothing tests how far the two crystals would react in time, or whether this interface could be grown. Other faces, endings or oxygen contents can give very different values."], "substrate": {"formula": "BN", "space_group": "F-43m", "lattice_lengths_A": [3.611, 3.611, 3.611], "face": "(110)", "cells_in_the_ending": 1, "outer_planes_before_relaxing": "BN, BN at 1.3 Å, BN at 2.6 Å", "on_the_relaxed_bare_face": "each element's outermost atom lies at a depth of 0.0 Å for N and 0.2 Å for B", "hse06_gap_eV": 5.79, "r2scan_rvv10_gap_without_spin_orbit_coupling_eV": 4.96, "spin_orbit_coupling_included": false, "bare_ionisation_energy_eV": 7.96, "bare_electron_affinity_eV": 2.17}, "film": {"formula": "Ti5Si3", "space_group": "P6_3/mcm", "lattice_lengths_A": [7.44, 7.44, 5.104], "face": "(10-10)", "cells_in_the_ending": 1, "outer_planes_before_relaxing": "Ti₂, Ti₂ at 0.5 Å, Si₂ at 0.9 Å, Si₂ at 2.3 Å", "on_the_relaxed_bare_face": "each element's outermost atom lies at a depth of 0.0 Å for Ti and 0.7 Å for Si", "note": "The lattice lengths are the unstrained crystal's, and the bare levels the strained film's.", "bare_work_function_eV": 3.9}, "fit": "1 cell of Ti₅Si₃(10-10) on 4 of BN(110), with [0001] along [1-10], in 36.9 Å² and 120 atoms; the film is strained by +0.1% and −2.9% in the plane and +1.3% along its normal", "values": {"electron_barrier_eV": 2.73, "hole_barrier_eV": 3.07, "work_of_separation_J_per_m2": 3.08, "shortest_distance_across_A": 2.05, "interface_dipole_eV": -0.99}, "standard_errors": {}, "definitions": {"electron_barrier_eV": "The substrate's conduction edge less the Fermi level.", "hole_barrier_eV": "The Fermi level less the substrate's valence edge.", "work_of_separation_J_per_m2": "The energy to part the interface into two relaxed slabs, with the film still strained.", "shortest_distance_across_A": "The shortest distance between an atom of the substrate and one of the film.", "interface_dipole_eV": "How far joining raises the film's levels against the substrate's, from where a common vacuum level puts them."}, "search": ["the learned potential PET-MAD, with D3's dispersion, relaxed 30 placings of 3 pairs of endings, and has a work of separation of 3.19 J/m² for this one", "BN ends, before relaxing and in one cell of its face, in BN, BN at 1.3 Å, BN at 2.6 Å", "Ti₅Si₃ ends, before relaxing and in one cell of its face, in Ti₂, Ti₂ at 0.5 Å, Si₂ at 0.9 Å, Si₂ at 2.3 Å"], "other_endings": ["in the same DFT with Ti₅Si₃ ending in Si₂, Ti₂ at 0.4 Å, Ti₂ at 0.9 Å, Ti₂Si₂ at 2.5 Å, which ranks 0.74 J/m² behind: electron barrier 2.95 eV, hole barrier 2.84 eV, dipole −0.47 eV and work of separation 2.29 J/m², with a bare work function of 4.64 eV for Ti₅Si₃ and Si–N nearest across (its joined cell's furthest atom, of Ti, moved 0.30 Å)", "in the same DFT with Ti₅Si₃ ending in Ti₂Si₂, Ti₂ at 1.6 Å, Ti₂ at 2.1 Å, Si₂ at 2.5 Å, which ranks 1.28 J/m² behind: electron barrier 2.72 eV, hole barrier 3.07 eV, dipole −0.88 eV and work of separation 1.81 J/m², with a bare work function of 4.00 eV for Ti₅Si₃ and Si–B nearest across (its joined cell's furthest atom, of B, moved 0.31 Å)"], "bonding": "shortest distance across 2.05 Å (Ti–N, the film's atom first); contacts within 1.17 times their covalent radii and 0.7 Å of both atoms' shortest: Ti–N 16.3 per nm² at 2.05–2.38 Å, Ti–B 19.0 per nm² at 2.07–2.63 Å", "structure": {"cell_A": [[5.106, 0.0, 0.0], [0.0, 7.221, 0.0], [0.0, 0.0, 40.32]], "symbols": "B N B N B N B N B N B N B N B N B N B N B N B N B N B N B N B N B N B N B N B N B N B N B N B N B N B N B N B N B N B N B N B N B N B N B N B N B N B N B N B N B N B N B N B N Ti Ti Si Si Ti Ti Ti Ti Si Si Si Si Ti Ti Ti Ti Ti Ti Si Si Ti Ti Ti Ti Si Si Si Si Ti Ti Ti Ti", "substrate_atoms": 88, "positions_from_the_learned_potential_A": [[5.11, 3.42, 7.49], [1.28, 2.76, 7.28], [1.28, 1.8, 8.5], [5.11, 0.92, 8.52], [0.0, 7.22, 9.84], [1.28, 2.71, 9.82], [1.28, 1.81, 11.09], [0.0, 0.9, 11.09], [0.0, 3.61, 12.37], [1.28, 2.71, 12.37], [1.28, 1.81, 13.64], [0.0, 0.9, 13.64], [0.0, 0.0, 14.92], [1.28, 2.71, 14.92], [1.28, 1.81, 16.2], [0.0, 0.9, 16.2], [0.0, 7.22, 17.43], [1.28, 2.72, 17.47], [1.28, 1.81, 18.73], [0.0, 0.93, 18.69], [0.0, 7.18, 19.8], [1.27, 2.71, 19.97], [5.11, 7.03, 7.49], [1.28, 6.38, 7.28], [1.28, 5.41, 8.5], [5.11, 4.53, 8.52], [0.0, 3.61, 9.84], [1.28, 6.32, 9.82], [1.28, 5.42, 11.09], [0.0, 4.51, 11.09], [0.0, 7.22, 12.37], [1.28, 6.32, 12.37], [1.28, 5.42, 13.64], [0.0, 4.51, 13.64], [0.0, 3.61, 14.92], [1.28, 6.32, 14.92], [1.28, 5.42, 16.2], [0.0, 4.51, 16.2], [0.0, 3.61, 17.45], [1.28, 6.31, 17.48], [1.28, 5.41, 18.76], [0.0, 4.54, 18.81], [0.0, 3.47, 19.89], [1.29, 6.39, 20.03], [2.55, 3.42, 7.49], [3.83, 2.76, 7.28], [3.83, 1.8, 8.5], [2.55, 0.92, 8.52], [2.55, 7.22, 9.84], [3.83, 2.71, 9.82], [3.83, 1.81, 11.09], [2.55, 0.9, 11.09], [2.55, 3.61, 12.37], [3.83, 2.71, 12.37], [3.83, 1.81, 13.64], [2.55, 0.9, 13.64], [2.55, 0.0, 14.92], [3.83, 2.71, 14.92], [3.83, 1.81, 16.2], [2.55, 0.9, 16.2], [2.55, 7.21, 17.45], [3.83, 2.72, 17.47], [3.83, 1.81, 18.73], [2.55, 0.93, 18.76], [2.55, 7.14, 19.86], [3.84, 2.71, 19.97], [2.55, 7.03, 7.49], [3.83, 6.38, 7.28], [3.83, 5.41, 8.5], [2.55, 4.53, 8.52], [2.55, 3.61, 9.84], [3.83, 6.32, 9.82], [3.83, 5.42, 11.09], [2.55, 4.51, 11.09], [2.55, 7.22, 12.37], [3.83, 6.32, 12.37], [3.83, 5.42, 13.64], [2.55, 4.51, 13.64], [2.55, 3.61, 14.92], [3.83, 6.32, 14.92], [3.83, 5.42, 16.2], [2.55, 4.51, 16.2], [2.55, 3.62, 17.46], [3.83, 6.31, 17.48], [3.83, 5.41, 18.76], [2.55, 4.54, 18.77], [2.55, 3.54, 20.02], [3.82, 6.39, 20.04], [0.0, 4.54, 32.9], [2.56, 0.83, 32.9], [0.01, 1.94, 33.04], [2.55, 3.43, 33.04], [0.0, 0.01, 31.42], [2.55, 5.36, 31.42], [1.28, 2.68, 30.88], [3.83, 2.68, 30.88], [2.56, 0.47, 30.45], [0.0, 4.9, 30.45], [0.01, 1.27, 29.08], [2.56, 4.09, 29.08], [1.28, 6.29, 28.66], [3.83, 6.29, 28.66], [2.56, 1.76, 28.16], [0.0, 3.61, 28.17], [0.0, 0.96, 26.52], [2.56, 4.4, 26.52], [0.0, 5.54, 26.54], [2.56, 7.04, 26.53], [0.0, 3.59, 24.95], [2.56, 1.77, 24.94], [1.28, 6.28, 24.39], [3.84, 6.29, 24.39], [2.56, 4.06, 23.95], [0.01, 1.31, 23.96], [0.0, 4.77, 22.68], [2.56, 0.54, 22.66], [1.3, 2.71, 22.0], [3.82, 2.7, 22.0], [2.56, 5.44, 21.74], [0.01, 7.06, 21.88]], "relaxed_positions_A": [[5.11, 3.42, 7.49], [1.28, 2.76, 7.28], [1.28, 1.8, 8.5], [5.11, 0.92, 8.52], [0.0, 7.22, 9.84], [1.28, 2.71, 9.82], [1.28, 1.81, 11.09], [0.0, 0.9, 11.09], [0.0, 3.61, 12.37], [1.28, 2.71, 12.37], [1.28, 1.81, 13.64], [0.0, 0.9, 13.64], [0.0, 0.0, 14.92], [1.28, 2.71, 14.92], [1.28, 1.81, 16.2], [0.0, 0.9, 16.2], [0.0, 7.21, 17.45], [1.28, 2.71, 17.47], [1.27, 1.8, 18.74], [0.0, 0.91, 18.7], [0.0, 7.23, 19.88], [1.27, 2.71, 19.96], [5.11, 7.03, 7.49], [1.28, 6.38, 7.28], [1.28, 5.41, 8.5], [5.11, 4.53, 8.52], [0.0, 3.61, 9.84], [1.28, 6.32, 9.82], [1.28, 5.42, 11.09], [0.0, 4.51, 11.09], [0.0, 7.22, 12.37], [1.28, 6.32, 12.37], [1.28, 5.42, 13.64], [0.0, 4.51, 13.64], [0.0, 3.61, 14.92], [1.28, 6.32, 14.92], [1.28, 5.42, 16.2], [0.0, 4.51, 16.2], [0.0, 3.61, 17.46], [1.28, 6.31, 17.48], [1.28, 5.41, 18.79], [0.0, 4.53, 18.8], [0.0, 3.46, 19.88], [1.3, 6.37, 20.04], [2.55, 3.42, 7.49], [3.83, 2.76, 7.28], [3.83, 1.8, 8.5], [2.55, 0.92, 8.52], [2.55, 7.22, 9.84], [3.83, 2.71, 9.82], [3.83, 1.81, 11.09], [2.55, 0.9, 11.09], [2.55, 3.61, 12.37], [3.83, 2.71, 12.37], [3.83, 1.81, 13.64], [2.55, 0.9, 13.64], [2.55, 0.0, 14.92], [3.83, 2.71, 14.92], [3.83, 1.81, 16.2], [2.55, 0.9, 16.2], [2.55, 7.2, 17.46], [3.83, 2.71, 17.47], [3.84, 1.8, 18.75], [2.55, 0.92, 18.76], [2.55, 7.12, 19.87], [3.84, 2.71, 19.96], [2.55, 7.03, 7.49], [3.83, 6.38, 7.28], [3.83, 5.41, 8.5], [2.55, 4.53, 8.52], [2.55, 3.61, 9.84], [3.83, 6.32, 9.82], [3.83, 5.42, 11.09], [2.55, 4.51, 11.09], [2.55, 7.22, 12.37], [3.83, 6.32, 12.37], [3.83, 5.42, 13.64], [2.55, 4.51, 13.64], [2.55, 3.61, 14.92], [3.83, 6.32, 14.92], [3.83, 5.42, 16.2], [2.55, 4.51, 16.2], [2.55, 3.62, 17.48], [3.83, 6.31, 17.48], [3.83, 5.41, 18.79], [2.55, 4.53, 18.78], [2.55, 3.55, 20.04], [3.81, 6.37, 20.04], [-0.0, 4.44, 32.93], [2.56, 0.74, 32.93], [0.01, 1.84, 33.08], [2.55, 3.34, 33.08], [0.0, -0.09, 31.45], [2.55, 5.27, 31.46], [1.28, 2.59, 30.91], [3.83, 2.59, 30.91], [2.55, 0.37, 30.48], [0.0, 4.81, 30.48], [0.0, 1.18, 29.11], [2.56, 4.0, 29.11], [1.28, 6.2, 28.69], [3.83, 6.2, 28.69], [2.56, 1.67, 28.19], [-0.0, 3.51, 28.2], [0.0, 0.85, 26.55], [2.56, 4.33, 26.53], [0.0, 5.44, 26.55], [2.56, 6.95, 26.55], [0.0, 3.48, 25.0], [2.56, 1.7, 25.0], [1.28, 6.18, 24.39], [3.83, 6.19, 24.39], [2.56, 3.96, 23.95], [0.0, 1.23, 24.0], [0.0, 4.66, 22.68], [2.55, 0.47, 22.71], [1.29, 2.59, 22.0], [3.82, 2.59, 22.0], [2.55, 5.34, 21.75], [0.0, 6.99, 21.94]], "largest_force_eV_per_A": 0.065}, "run_times": ["structure search with the learned potential PET-MAD and D3 (120 atoms): 385 s on 16 vCPUs (AMD EPYC).", "r²SCAN+rVV10 potentials and edges of a bulk crystal in our DFT code (2 atoms): 5 s on 16 vCPUs (AMD EPYC).", "HSE06 band edges of a bulk crystal in our DFT code (2 atoms): 6 s on 16 vCPUs (AMD EPYC).", "r²SCAN+rVV10 relaxation of a slab in our DFT code, 8 runs (32 to 120 atoms): 40 to 365 s each on 16 vCPUs (AMD EPYC, Intel Xeon).", "r²SCAN+rVV10 single point of a slab in our DFT code, 7 runs (32 to 120 atoms): 31 to 295 s each on 16 vCPUs (AMD EPYC, Intel Xeon)."]}